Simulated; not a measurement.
{"formula": "ScMoC2", "space_group": "P6_3/mmc", "property": "plasma frequency and Fermi velocity", "method": {"name": "r²SCAN", "program": "The DFT code and BoltzTraP2 26.3.1", "known_error": "In our tests on 28 metals, its plasma frequencies missed the measured ones by 13% in the median and were mostly too high, most of all in the magnets Fe and FeSn, at 1.7 and 2.6 times the measured."}, "notes": ["BoltzTraP2 interpolated the bands from 192 irreducible k-points. The sums over the Fermi surface are at 300 K, without spin–orbit coupling. The plasma frequency is Drude's, unscreened. All electrons are taken to have one mean free path λ, which isn't calculated. Correlations that make electrons heavier are left out."], "values": {"plasma_frequency_eV": 4.34, "rms_fermi_velocity_1e5_m_per_s": 3.34, "resistivity_times_mean_free_path_1e-16_ohm_m2": 9.5, "lowest_plasma_frequency_eV": 2.88, "highest_plasma_frequency_eV": 4.92, "resistivity_times_mean_free_path_along_best_axis_1e-16_ohm_m2": 7.15, "resistivity_times_mean_free_path_along_worst_axis_1e-16_ohm_m2": 27.5}, "structure": {"cell": {"a": 3.125, "c": 10.479}, "sites": [["Sc", "2a", 0, 0, 0], ["Mo", "2c", "1/3", "2/3", 0.25], ["C", "4f", "1/3", "2/3", 0.6348]], "relaxed_in": "r²SCAN", "starting_structure": "a guess, made by putting other elements into another crystal's structure, and relaxing or resizing it with learned potentials"}, "ground_state": {"method": "r²SCAN", "program": "dft", "energy_above_hull_meV_per_atom": 6, "magnetic_order": "none"}, "notes_on_the_results": {"notes": ["The plasma frequency is 4.92 eV in the ab plane and 2.88 along c, with a root mean square of 4.34. On their own k-mesh, these sums have 0.72 states per eV and atom at the Fermi level.", "The resistivity times λ is 7.15 × 10⁻¹⁶ Ω m² in the ab plane and 27.5 along c, with a harmonic mean of 9.50."]}, "run_times": {"this_property": ["r²SCAN single point with band energies, 2 runs (8 atoms, 676 k-points): 10 s (bands at 81 k-points) and 12 s (bands at 192 k-points) on 4 vCPUs (AMD EPYC).", "r²SCAN single point with band energies (8 atoms, 676 k-points, bands at 320 k-points): 9 s on 16 vCPUs (AMD EPYC).", "BoltzTraP2, band interpolation and Boltzmann transport, 2 runs (8 atoms, 3 bands): 4 s (81 irreducible k-points) and 5 s (192 irreducible k-points) on 4 vCPUs (AMD EPYC).", "Together these used 4.5 vCPU-minutes."]}}